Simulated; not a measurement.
{"material": "Fd-3m ZnAl₂S₄(100) on Ia-3 In₂O₃(100)", "family": "junctions of semiconductors and insulators", "design": {"substrate": "In2O3", "film": "ZnAl2S4", "fit": 1}, "method": "One abrupt interface between two stoichiometric slabs in vacuum, at 0 K, with the film strained to the substrate. Indices are on the axes of each space group's standard setting. Each crystal was relaxed beforehand in r²SCAN+rVV10 in VASP. The learned potential PET-MAD ranked its faces and endings, and with D3 chose the arrangement, and but for magnetic metals and some other magnets set the film's thinning and inner displacements and each slab's far face, which DFT holds as they are. r²SCAN+rVV10 in our DFT code (PAW, 480 eV, dipole correction) relaxed up to 6 Å on each side of the interface, and the same atoms of each slab alone, for up to three pairs of endings. The values are those of the pair with the highest work of separation less the cost of its two cuts, which is the potential's less what the bare slabs gain in DFT. A further search with PET-MAD and D3 then tried ZnAl₂S₄(100) ending in a chessboard of its tetrahedral cations, which needs a doubled cell. Its best pair of endings was relaxed in the same way, with its next if that was within 0.5 J/m², unless the potential put them over 1.5 J/m² behind the first search's best. They're ranked against single points of the first search's leading pair on that build, whose relaxed bare substrate they use where they share it. In that ranking the cuts' costs are from the bare slabs' DFT energies, with the potential's allowance for one face of a slab having relaxed more than the other. Any lead of under 0.4 J/m² then counts as a tie. Band edges are those of the unstrained bulk crystals in HSE06, plus any spin–orbit shift, lined up by the atoms' potentials in each slab's middle, and followed to the interface along any field there. The spin–orbit shifts of In₂O₃ and ZnAl₂S₄ are from r²SCAN in VASP.", "check_against_measurements": {"summary": "The valence offsets were compared with published measurements on 103 pairs, whatever face was measured, and the conduction offsets on 40, many of them derived from measured gaps. They were 0.91 and 0.93 eV off (root mean square). Half of the valence offsets were within 0.38 eV, but 19 missed by over 1 eV, and the worst by 3.9 eV. Sorted afterwards, those with a face that is said to be made neutral by a partly filled plane, or with a warning of a field, did no better than predicting no change, and those with a gap of over 6 eV were about 1.2 eV off. The work and the dipole are unchecked. About a fifth of the library was added after this comparison: most of its magnets, ordered alloys and semimetals, every crystal of over 24 atoms, and those with Pr, Nd or a noble gas.", "properties": {"valence offset": {"bar": "missed, with a mean error in a change of 0.92 eV, against a bar of 0.35 and 1.76 for predicting no change", "least_change_taken_as_resolved": "0.95 eV"}, "conduction offset": {"bar": "missed, with a mean error in a change of 0.70 eV, against a bar of 0.35 and 1.42 for predicting no change", "least_change_taken_as_resolved": "0.95 eV"}}}, "known_limit": "Our DFT code often warns that a k-mesh, which is shifted off Γ, lacks the crystal's symmetry. For 107 bulk crystals with that warning, the HSE06 gaps were within 0.1 eV of VASP's. Its effect on the slabs is untested.", "warnings": ["Only those faces of In₂O₃ that have small cells were tried, so it may have one of lower energy.", "Nothing tests how far the two crystals would react in time, or whether this interface could be grown. Other faces, endings or oxygen contents can give very different values."], "caution": "Some of these results are doubtful; see the notes after them.", "substrate": {"formula": "In2O3", "space_group": "Ia-3", "lattice_lengths_A": [10.15, 10.15, 10.15], "face": "(100)", "cells_in_the_ending": 1, "outer_planes_before_relaxing": "O, In₂ at 1.2 Å, In₂ at 1.5 Å, O₇ at 2.4 Å (the cut goes through a plane of O₈, and leaves it partly filled, with O)", "on_the_relaxed_bare_face": "each element's outermost atom lies at a depth of 0.0 Å for O and 1.2 Å for In", "hse06_gap_eV": 2.6, "r2scan_rvv10_gap_without_spin_orbit_coupling_eV": 1.63, "spin_orbit_coupling_included": true, "bare_ionisation_energy_eV": null, "bare_electron_affinity_eV": null}, "film": {"formula": "ZnAl2S4", "space_group": "Fd-3m", "lattice_lengths_A": [9.982, 9.982, 9.982], "face": "(100)", "cells_in_the_ending": 2, "outer_planes_before_relaxing": "Zn, Al₄S₈ at 1.2 Å, Zn₂ at 2.5 Å", "on_the_relaxed_bare_face": "each element's outermost atom lies at a depth of 0.0 Å for S, 0.1 Å for Zn and 0.5 Å for Al", "note": "The lattice lengths are the unstrained crystal's, and the bare levels the strained film's.", "hse06_gap_eV": 3.41, "r2scan_rvv10_gap_without_spin_orbit_coupling_eV": 2.88, "spin_orbit_coupling_included": true, "bare_ionisation_energy_eV": 7.01, "bare_electron_affinity_eV": 3.6}, "fit": "2 cells of ZnAl₂S₄(100) on 1 of In₂O₃(100), with [010] along [001], in 103.0 Å² and 272 atoms; the film is strained by +1.7% and +1.7% in the plane and −1.8% along its normal", "values": {"valence_offset_eV": 0.73, "conduction_offset_eV": 1.54, "work_of_separation_J_per_m2": null, "shortest_distance_across_A": 1.71, "interface_dipole_eV": null, "alignment": "staggered (type II), with the lower conduction edge in In₂O₃ and the higher valence edge in ZnAl₂S₄"}, "standard_errors": {"work_of_separation_J_per_m2": null, "valence_offset_eV": 0.53, "conduction_offset_eV": 0.53, "interface_dipole_eV": null, "shortest_distance_across_A": 0.03}, "definitions": {"valence_offset_eV": "The film's valence edge less the substrate's.", "conduction_offset_eV": "The film's conduction edge less the substrate's.", "work_of_separation_J_per_m2": "The energy to part the interface into two relaxed slabs, with the film still strained.", "shortest_distance_across_A": "The shortest distance between an atom of the substrate and one of the film.", "interface_dipole_eV": "How far joining raises the film's levels against the substrate's, from where a common vacuum level puts them.", "standard_errors": "Rough allowances for tied endings, a field in a slab, charge in r²SCAN's bands or a semimetal's gap on the k-mesh. They aren't statistical, and leave out the method's own error."}, "search": ["In₂O₃ ends, before relaxing and in one cell of its face, in O, In₂ at 1.2 Å, In₂ at 1.5 Å, O₇ at 2.4 Å (the cut goes through a plane of O₈, and leaves it partly filled, with O)", "ZnAl₂S₄(100) is made neutral by a partly filled outer plane, and ends, before relaxing and in 2 cells of its face, in Zn, Al₄S₈ at 1.2 Å, Zn₂ at 2.5 Å"], "other_endings": null, "bonding": "shortest distance across 1.71 Å (Al–O, the film's atom first); contacts within 1.17 times their covalent radii and 0.7 Å of both atoms' shortest: Al–O 1.0 per nm² at 1.71 Å, Zn–O 2.9 per nm² at 1.93–2.00 Å, S–In 3.9 per nm² at 2.44–2.60 Å", "structure": {"cell_A": [[10.15, 0.0, 0.0], [0.0, 10.15, 0.0], [0.0, 0.0, 56.0]], "symbols": "O In In In In O O O O O O O O O O O In In In In In In In In O O O O O O O O O O O O In In In In In In In In O O O O O O O O O O O O In In In In In In In In O O O O O O O O O O O O In In In In In In In In O O O O O O O O O O O O In In In In In In In In O O O O O O O O O O O O In In In In In In In In O O O O O O O O O O O O In In In In In In In In O O O O O O O O O O O In In In In O Zn S S S S Al Al Al Al S S S S Zn Zn S S S S Al Al Al Al S S S S Zn Zn S S S S Al Al Al Al S S S S Zn Zn S S S S Al Al Al Al S S S S Zn Zn S S S S Al Al Al Al S S S S Zn Zn S S S S Al Al Al Al S S S S Zn Zn S S S S Al Al Al Al S S S S Zn Zn S S S S Al Al Al Al S S S S Zn", "substrate_atoms": 160, "positions_from_the_learned_potential_A": [[9.06, 6.18, 7.54], [4.91, 7.55, 9.06], [9.81, 7.58, 8.75], [2.46, 0.05, 9.28], [8.01, 5.12, 8.95], [1.59, 8.31, 9.19], [9.25, 3.57, 9.75], [6.76, 7.0, 9.3], [3.76, 1.6, 9.64], [3.71, 6.11, 9.84], [8.89, 9.05, 9.83], [6.85, 0.97, 9.84], [6.5, 4.15, 10.03], [1.1, 1.17, 10.29], [9.12, 6.37, 10.42], [4.01, 9.01, 10.14], [7.69, 7.78, 11.14], [7.72, 2.53, 10.86], [2.57, 2.4, 11.21], [2.56, 7.49, 11.09], [5.23, 0.53, 10.98], [10.04, 4.73, 11.29], [10.08, 9.92, 11.26], [5.19, 5.23, 11.18], [9.01, 1.28, 12.15], [3.97, 3.8, 12.08], [6.16, 8.99, 12.06], [1.17, 6.22, 12.1], [3.58, 1.02, 12.46], [1.59, 8.98, 12.34], [6.66, 6.25, 12.4], [8.54, 3.94, 12.52], [3.91, 6.59, 12.54], [6.3, 1.67, 12.52], [8.94, 8.68, 12.68], [1.24, 3.5, 12.45], [2.58, 5.07, 13.33], [7.54, 0.09, 13.32], [9.78, 2.54, 13.68], [0.34, 7.61, 13.66], [5.43, 7.64, 13.63], [4.77, 2.49, 13.68], [7.59, 5.09, 13.99], [2.55, 10.12, 13.98], [6.28, 3.51, 14.76], [3.87, 8.58, 14.76], [1.2, 1.57, 14.76], [8.95, 6.64, 14.76], [6.64, 9.04, 14.85], [8.58, 1.11, 14.85], [3.51, 3.96, 14.85], [1.57, 6.19, 14.85], [1.11, 8.95, 15.22], [6.19, 6.28, 15.22], [3.96, 1.2, 15.22], [9.04, 3.87, 15.22], [2.54, 2.54, 16.18], [2.54, 7.61, 16.18], [7.61, 7.61, 16.18], [7.61, 2.54, 16.18], [0.0, 5.42, 16.18], [5.08, 9.81, 16.18], [5.08, 4.73, 16.18], [0.0, 0.34, 16.18], [3.96, 6.28, 17.15], [9.04, 8.95, 17.15], [1.11, 3.87, 17.15], [6.19, 1.2, 17.15], [8.58, 6.19, 17.52], [6.64, 3.96, 17.52], [1.57, 1.11, 17.52], [3.51, 9.04, 17.52], [8.95, 1.57, 17.61], [1.2, 6.64, 17.61], [3.87, 3.51, 17.61], [6.28, 8.58, 17.61], [7.61, 0.0, 18.38], [2.54, 5.08, 18.38], [4.73, 7.61, 18.72], [5.42, 2.54, 18.72], [0.34, 2.54, 18.72], [9.81, 7.61, 18.72], [2.54, 0.0, 19.06], [7.61, 5.08, 19.06], [1.2, 8.58, 19.83], [8.95, 3.51, 19.83], [6.28, 6.64, 19.83], [3.87, 1.57, 19.83], [1.57, 3.96, 19.92], [3.51, 6.19, 19.92], [8.58, 9.04, 19.92], [6.64, 1.11, 19.92], [6.19, 3.87, 20.29], [1.11, 1.2, 20.29], [9.04, 6.28, 20.29], [3.96, 8.95, 20.29], [7.61, 7.61, 21.26], [7.61, 2.54, 21.26], [2.54, 2.54, 21.26], [2.54, 7.61, 21.26], [5.08, 0.34, 21.26], [0.0, 4.73, 21.26], [0.0, 9.81, 21.26], [5.08, 5.42, 21.26], [9.04, 1.2, 22.23], [3.96, 3.87, 22.23], [6.19, 8.95, 22.23], [1.11, 6.28, 22.23], [3.51, 1.11, 22.6], [1.57, 9.04, 22.6], [6.64, 6.19, 22.6], [8.58, 3.96, 22.6], [3.87, 6.64, 22.69], [6.28, 1.57, 22.69], [8.95, 8.58, 22.69], [1.2, 3.51, 22.69], [2.55, 5.07, 23.44], [7.6, 0.02, 23.45], [9.81, 2.54, 23.78], [0.36, 7.61, 23.79], [5.38, 7.64, 23.79], [4.74, 2.54, 23.79], [7.6, 5.08, 24.13], [2.57, 10.1, 24.12], [6.29, 3.52, 24.9], [3.83, 8.52, 24.94], [1.2, 1.5, 24.77], [8.96, 6.63, 25.05], [6.56, 9.12, 25.01], [8.55, 1.16, 25.03], [3.5, 3.95, 24.98], [1.64, 6.22, 24.95], [1.11, 8.89, 25.34], [6.19, 6.32, 25.37], [4.01, 1.16, 25.34], [9.05, 3.91, 25.35], [2.52, 2.42, 26.26], [2.47, 7.65, 26.51], [7.58, 7.73, 26.24], [7.63, 2.61, 26.36], [0.16, 5.39, 26.22], [4.97, 9.76, 26.41], [5.07, 4.78, 26.33], [10.13, 0.26, 26.24], [3.99, 6.18, 27.59], [8.95, 8.97, 27.22], [1.09, 3.78, 27.2], [6.14, 1.1, 27.51], [6.66, 4.0, 27.65], [1.48, 0.97, 27.47], [3.57, 8.96, 27.73], [8.82, 1.63, 27.88], [1.15, 6.47, 27.73], [3.88, 3.44, 27.57], [6.36, 8.4, 27.85], [7.65, 10.04, 28.42], [2.47, 4.94, 28.48], [5.43, 2.68, 28.68], [0.46, 2.33, 28.63], [2.19, 3.02, 29.51], [8.82, 4.0, 48.4], [9.88, 0.11, 48.46], [2.55, 2.93, 48.46], [4.89, 5.09, 48.46], [7.72, 7.92, 48.46], [10.04, 8.01, 47.98], [7.55, 0.02, 47.97], [4.8, 2.77, 47.97], [2.64, 5.26, 47.97], [5.16, 0.38, 48.2], [2.28, 7.65, 48.2], [0.15, 5.52, 48.27], [7.3, 2.51, 48.27], [1.2, 1.46, 47.22], [6.24, 6.56, 47.22], [2.34, 5.4, 45.71], [5.1, 2.63, 45.71], [7.41, 0.32, 45.71], [0.03, 7.71, 45.72], [7.51, 2.73, 45.77], [10.08, 5.3, 45.77], [2.49, 7.85, 45.86], [4.96, 0.17, 45.86], [2.54, 0.12, 45.76], [9.95, 2.86, 45.8], [7.64, 5.17, 45.8], [4.9, 7.9, 45.76], [3.72, 4.01, 44.49], [8.8, 9.09, 44.49], [9.96, 5.17, 43.41], [2.56, 7.93, 43.41], [4.88, 0.1, 43.41], [7.64, 2.85, 43.41], [10.07, 2.74, 43.35], [7.53, 5.28, 43.35], [4.99, 7.82, 43.35], [2.45, 0.21, 43.35], [5.1, 5.39, 43.28], [2.34, 2.64, 43.28], [0.02, 0.32, 43.28], [7.42, 7.71, 43.28], [1.18, 6.55, 42.12], [6.26, 1.48, 42.12], [2.34, 0.32, 40.96], [5.1, 7.71, 40.96], [7.42, 5.39, 40.96], [0.02, 2.64, 40.96], [7.53, 7.82, 40.9], [10.07, 0.21, 40.9], [2.45, 2.74, 40.9], [4.99, 5.28, 40.9], [2.56, 5.17, 40.83], [9.96, 7.93, 40.83], [7.64, 0.1, 40.83], [4.88, 2.85, 40.83], [3.72, 9.09, 39.67], [8.8, 4.01, 39.67], [9.96, 0.1, 38.51], [2.56, 2.85, 38.51], [4.88, 5.17, 38.51], [7.64, 7.93, 38.51], [10.07, 7.82, 38.45], [7.53, 0.21, 38.45], [4.99, 2.74, 38.45], [2.45, 5.28, 38.45], [5.1, 0.32, 38.38], [2.34, 7.71, 38.38], [0.02, 5.39, 38.38], [7.42, 2.64, 38.38], [1.18, 1.48, 37.22], [6.26, 6.55, 37.22], [2.34, 5.39, 36.06], [5.1, 2.64, 36.06], [7.42, 0.32, 36.06], [0.02, 7.71, 36.06], [7.53, 2.74, 36.0], [10.07, 5.28, 36.0], [2.45, 7.82, 36.0], [4.99, 0.21, 36.0], [2.56, 0.1, 35.94], [9.96, 2.85, 35.94], [7.64, 5.17, 35.94], [4.88, 7.93, 35.94], [3.68, 3.99, 34.79], [8.76, 9.06, 34.85], [9.99, 5.18, 33.57], [2.56, 7.92, 33.61], [4.91, 0.1, 33.58], [7.62, 2.81, 33.63], [10.03, 2.75, 33.54], [7.58, 5.24, 33.5], [4.96, 7.85, 33.53], [2.47, 0.18, 33.49], [5.13, 5.41, 33.65], [2.32, 2.63, 33.51], [0.01, 0.3, 33.69], [7.38, 7.69, 33.59], [1.18, 6.66, 32.14], [6.33, 1.42, 32.23], [2.32, 0.22, 31.17], [5.22, 7.69, 31.0], [7.43, 5.33, 31.14], [9.95, 2.43, 31.18], [7.62, 7.68, 31.32], [10.13, 0.06, 31.43], [2.34, 2.6, 31.17], [5.06, 5.36, 31.39], [2.74, 5.32, 31.06], [9.89, 7.95, 30.84], [7.67, 10.11, 30.93], [4.92, 2.87, 31.06], [4.7, 7.71, 28.64]], "relaxed_positions_A": [[9.06, 6.18, 7.54], [4.91, 7.55, 9.06], [9.81, 7.58, 8.75], [2.46, 0.05, 9.28], [8.01, 5.12, 8.95], [1.59, 8.31, 9.19], [9.25, 3.57, 9.75], [6.76, 7.0, 9.3], [3.76, 1.6, 9.64], [3.71, 6.11, 9.84], [8.89, 9.05, 9.83], [6.85, 0.97, 9.84], [6.5, 4.15, 10.03], [1.1, 1.17, 10.29], [9.12, 6.37, 10.42], [4.01, 9.01, 10.14], [7.69, 7.78, 11.14], [7.72, 2.53, 10.86], [2.57, 2.4, 11.21], [2.56, 7.49, 11.09], [5.23, 0.53, 10.98], [10.04, 4.73, 11.29], [10.08, 9.92, 11.26], [5.19, 5.23, 11.18], [9.01, 1.28, 12.15], [3.97, 3.8, 12.08], [6.16, 8.99, 12.06], [1.17, 6.22, 12.1], [3.58, 1.02, 12.46], [1.59, 8.98, 12.34], [6.66, 6.25, 12.4], [8.54, 3.94, 12.52], [3.91, 6.59, 12.54], [6.3, 1.67, 12.52], [8.94, 8.68, 12.68], [1.24, 3.5, 12.45], [2.58, 5.07, 13.33], [7.54, 0.09, 13.32], [9.78, 2.54, 13.68], [0.34, 7.61, 13.66], [5.43, 7.64, 13.63], [4.77, 2.49, 13.68], [7.59, 5.09, 13.99], [2.55, 10.12, 13.98], [6.28, 3.51, 14.76], [3.87, 8.58, 14.76], [1.2, 1.57, 14.76], [8.95, 6.64, 14.76], [6.64, 9.04, 14.85], [8.58, 1.11, 14.85], [3.51, 3.96, 14.85], [1.57, 6.19, 14.85], [1.11, 8.95, 15.22], [6.19, 6.28, 15.22], [3.96, 1.2, 15.22], [9.04, 3.87, 15.22], [2.54, 2.54, 16.18], [2.54, 7.61, 16.18], [7.61, 7.61, 16.18], [7.61, 2.54, 16.18], [0.0, 5.42, 16.18], [5.08, 9.81, 16.18], [5.08, 4.73, 16.18], [0.0, 0.34, 16.18], [3.96, 6.28, 17.15], [9.04, 8.95, 17.15], [1.11, 3.87, 17.15], [6.19, 1.2, 17.15], [8.58, 6.19, 17.52], [6.64, 3.96, 17.52], [1.57, 1.11, 17.52], [3.51, 9.04, 17.52], [8.95, 1.57, 17.61], [1.2, 6.64, 17.61], [3.87, 3.51, 17.61], [6.28, 8.58, 17.61], [7.61, 0.0, 18.38], [2.54, 5.08, 18.38], [4.73, 7.61, 18.72], [5.42, 2.54, 18.72], [0.34, 2.54, 18.72], [9.81, 7.61, 18.72], [2.54, 0.0, 19.06], [7.61, 5.08, 19.06], [1.2, 8.58, 19.83], [8.95, 3.51, 19.83], [6.28, 6.64, 19.83], [3.87, 1.57, 19.83], [1.57, 3.96, 19.92], [3.51, 6.19, 19.92], [8.58, 9.04, 19.92], [6.64, 1.11, 19.92], [6.19, 3.87, 20.29], [1.11, 1.2, 20.29], [9.04, 6.28, 20.29], [3.96, 8.95, 20.29], [7.61, 7.61, 21.26], [7.61, 2.54, 21.26], [2.54, 2.54, 21.26], [2.54, 7.61, 21.26], [5.08, 0.34, 21.26], [0.0, 4.73, 21.26], [0.0, 9.81, 21.26], [5.08, 5.42, 21.26], [9.04, 1.2, 22.23], [3.96, 3.87, 22.23], [6.19, 8.95, 22.23], [1.11, 6.28, 22.23], [3.51, 1.11, 22.6], [1.57, 9.04, 22.6], [6.64, 6.19, 22.6], [8.58, 3.96, 22.6], [3.87, 6.64, 22.69], [6.28, 1.57, 22.69], [8.95, 8.58, 22.69], [1.2, 3.51, 22.69], [2.55, 5.07, 23.44], [7.6, 0.03, 23.45], [9.81, 2.54, 23.78], [0.36, 7.61, 23.8], [5.38, 7.64, 23.79], [4.74, 2.54, 23.8], [7.61, 5.08, 24.14], [2.57, 10.1, 24.13], [6.28, 3.53, 24.89], [3.84, 8.52, 24.94], [1.2, 1.51, 24.78], [8.96, 6.64, 25.04], [6.56, 9.12, 25.0], [8.55, 1.16, 25.02], [3.5, 3.95, 24.97], [1.63, 6.22, 24.95], [1.11, 8.9, 25.34], [6.2, 6.32, 25.37], [4.02, 1.16, 25.34], [9.05, 3.92, 25.36], [2.53, 2.42, 26.27], [2.47, 7.65, 26.52], [7.58, 7.73, 26.24], [7.62, 2.6, 26.36], [0.16, 5.39, 26.23], [4.98, 9.76, 26.41], [5.07, 4.79, 26.33], [10.14, 0.27, 26.25], [3.99, 6.19, 27.57], [8.94, 8.99, 27.2], [1.09, 3.78, 27.21], [6.15, 1.12, 27.5], [6.66, 4.0, 27.64], [1.5, 0.98, 27.48], [3.57, 8.97, 27.73], [8.84, 1.62, 27.85], [1.16, 6.47, 27.72], [3.89, 3.45, 27.58], [6.35, 8.42, 27.83], [7.65, 10.05, 28.42], [2.48, 4.94, 28.49], [5.44, 2.69, 28.68], [0.46, 2.33, 28.65], [2.19, 3.03, 29.53], [8.82, 3.99, 48.4], [9.88, 0.1, 48.47], [2.55, 2.92, 48.47], [4.89, 5.08, 48.47], [7.72, 7.91, 48.47], [10.04, 8.0, 47.99], [7.55, 0.01, 47.98], [4.8, 2.76, 47.98], [2.64, 5.25, 47.98], [5.16, 0.37, 48.21], [2.28, 7.64, 48.21], [0.15, 5.51, 48.28], [7.3, 2.5, 48.28], [1.2, 1.45, 47.22], [6.25, 6.55, 47.22], [2.35, 5.39, 45.72], [5.1, 2.62, 45.72], [7.41, 0.31, 45.72], [0.03, 7.7, 45.72], [7.51, 2.72, 45.78], [10.09, 5.29, 45.78], [2.49, 7.84, 45.86], [4.96, 0.16, 45.86], [2.54, 0.11, 45.77], [9.95, 2.85, 45.81], [7.65, 5.16, 45.81], [4.91, 7.89, 45.77], [3.73, 4.0, 44.49], [8.8, 9.08, 44.5], [9.96, 5.16, 43.42], [2.56, 7.92, 43.42], [4.89, 0.09, 43.42], [7.64, 2.84, 43.42], [10.07, 2.73, 43.35], [7.53, 5.27, 43.35], [4.99, 7.81, 43.35], [2.46, 0.2, 43.35], [5.1, 5.38, 43.29], [2.35, 2.63, 43.29], [0.03, 0.31, 43.29], [7.42, 7.7, 43.29], [1.19, 6.54, 42.13], [6.26, 1.47, 42.13], [2.35, 0.31, 40.97], [5.1, 7.7, 40.97], [7.42, 5.38, 40.97], [0.03, 2.63, 40.97], [7.53, 7.81, 40.9], [10.07, 0.2, 40.9], [2.46, 2.73, 40.9], [4.99, 5.27, 40.9], [2.56, 5.16, 40.84], [9.96, 7.92, 40.84], [7.64, 0.09, 40.84], [4.88, 2.84, 40.84], [3.72, 9.08, 39.68], [8.8, 4.0, 39.68], [9.96, 0.09, 38.52], [2.56, 2.84, 38.52], [4.89, 5.16, 38.52], [7.64, 7.92, 38.52], [10.07, 7.81, 38.46], [7.53, 0.2, 38.46], [4.99, 2.73, 38.46], [2.46, 5.27, 38.46], [5.1, 0.31, 38.39], [2.35, 7.7, 38.39], [0.03, 5.38, 38.39], [7.42, 2.63, 38.39], [1.19, 1.47, 37.23], [6.26, 6.54, 37.23], [2.35, 5.38, 36.07], [5.1, 2.63, 36.07], [7.42, 0.31, 36.07], [0.03, 7.7, 36.07], [7.53, 2.73, 36.01], [10.07, 5.27, 36.01], [2.46, 7.81, 36.01], [4.99, 0.2, 36.01], [2.56, 0.09, 35.94], [9.96, 2.84, 35.94], [7.64, 5.16, 35.94], [4.88, 7.92, 35.94], [3.68, 3.98, 34.8], [8.77, 9.05, 34.85], [9.99, 5.17, 33.56], [2.57, 7.91, 33.62], [4.91, 0.09, 33.59], [7.62, 2.81, 33.63], [10.04, 2.74, 33.54], [7.57, 5.24, 33.5], [4.97, 7.84, 33.56], [2.47, 0.17, 33.5], [5.12, 5.41, 33.64], [2.32, 2.63, 33.47], [0.01, 0.29, 33.67], [7.39, 7.69, 33.58], [1.18, 6.66, 32.15], [6.33, 1.41, 32.25], [2.33, 0.17, 31.16], [5.24, 7.71, 30.98], [7.42, 5.32, 31.12], [9.94, 2.39, 31.16], [7.61, 7.67, 31.3], [10.13, 0.03, 31.41], [2.39, 2.5, 31.14], [5.07, 5.38, 31.37], [2.78, 5.41, 31.0], [9.89, 7.93, 30.84], [7.66, 10.11, 30.93], [4.91, 2.86, 31.05], [4.7, 7.72, 28.65]], "largest_force_eV_per_A": 0.049}, "notes_on_the_results": {"warnings": ["Alone, the slab of In₂O₃ has states deep in its gap, as a face that isn't fully reconstructed does. Its bare levels, the dipole and the work may therefore be far from a real surface's, and so may the line-up where the crystals hardly bond.", "ZnAl₂S₄'s bare levels, and so the dipole, are those of its partly filled plane, and may be far from a real surface's. So may the line-up, where the crystals hardly bond.", "The joined cell has rearranged, moving an atom of O in In₂O₃ by 1.3 Å and an atom of Zn in ZnAl₂S₄ by 2.1 Å, and another search could end elsewhere.", "The crystals have begun to react or mix, and the values include that. These atoms have lost at least half of their shortest bonds to their own crystal, and are bonded to the other: 1 Zn of ZnAl₂S₄ (from S to O).", "Another arrangement ties with the reported one, so its values could have come first.", "The comparison with measurements was made on an earlier build than this pair's runs, and wasn't repeated on theirs."], "why_null": "Values of bare_ionisation_energy_eV, bare_electron_affinity_eV, work_of_separation_J_per_m2, interface_dipole_eV and other_endings that aren't known to be sound are left out."}, "run_times": ["structure search with the learned potential PET-MAD and D3 (272 atoms): 1,357 s on 16 vCPUs (AMD EPYC).", "r²SCAN+rVV10 potentials and edges of a bulk crystal in our DFT code, 2 runs (14 to 40 atoms): 11 to 42 s each on 16 vCPUs (Intel Xeon).", "HSE06 band edges of a bulk crystal in our DFT code (40 atoms): 15 s on 60 vCPUs (AMD EPYC).", "HSE06 band edges of a bulk crystal in our DFT code (14 atoms): 12 s on 16 vCPUs (AMD EPYC).", "r²SCAN+rVV10 relaxation of a slab in our DFT code, 5 runs (112 to 272 atoms): 116 to 950 s each on 16 vCPUs (Intel Xeon).", "r²SCAN+rVV10 single point of a slab in our DFT code, 5 runs (112 to 272 atoms): 58 to 429 s each on 16 vCPUs (Intel Xeon).", "structure search with the learned potential PET-MAD and D3 (272 atoms): 1,234 s on 16 vCPUs (AMD EPYC).", "r²SCAN+rVV10 single point of a slab in our DFT code, 5 runs (160 to 272 atoms): 54 to 413 s each on 16 vCPUs (AMD EPYC, Intel Xeon).", "r²SCAN+rVV10 single point of a slab in our DFT code, 2 runs (112 atoms): 48 to 57 s each on 8 vCPUs (AMD EPYC).", "potentials and band edges of a bulk crystal in our DFT code, in r²SCAN+rVV10, 2 runs (14 to 40 atoms): 6 to 19 s each on 16 vCPUs (Intel Xeon).", "r²SCAN+rVV10 relaxation of a slab in our DFT code, 2 runs (272 atoms): 372 to 425 s each on 32 vCPUs (AMD EPYC, Intel Xeon).", "r²SCAN+rVV10 relaxation of a slab in our DFT code, 2 runs (112 to 160 atoms): 146 to 195 s each on 16 vCPUs (Intel Xeon).", "energies of bare slabs, with their faces cut and relaxed, in the learned potential PET-MAD with D3, 2 runs (112 to 160 atoms): 89 to 172 s each on 4 vCPUs (AMD EPYC).", "HSE06 band edges of In₂O₃, at listed points and over the zone, in our DFT code (40 atoms): 23 s on 16 vCPUs (Intel Xeon).", "HSE06 band edges of ZnAl₂S₄, at listed points and over the zone, in our DFT code (14 atoms): 23 s on 16 vCPUs (Intel Xeon)."]}